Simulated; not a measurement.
{"title": "Diffusion of W through HfN, as an interstitial", "series": ["Guests in HfN, between the sites", "W in conducting nitrides, between the sites"], "method": "Plane-wave PAW DFT in our DFT code, in a neutral periodic cell of the ideal crystal, of fixed size, at 0 K, with no zero-point energy or spin–orbit coupling. The learned potential PET-OMat-S 1.0 proposed starting structures, and gives none of the values. r²SCAN relaxed them with quicker settings: a 2×2×2 k-mesh, a smearing of 0.2 eV, coarser grids, larger cores for a host's late metals, and plane waves that fade out around 390 eV. r²SCAN's energies are single points at those structures, on a 6×6×6 mesh (interpolated from a coarser one) with that cutoff at 510 eV and a search for lower electronic and magnetic states, and are extrapolated from a smearing of 0.1 eV to none. PBEsol, RPBE and optB86b-vdW gave single points on the coarse mesh, with spin only where r²SCAN has moments and with those structures stretched to each one's own lattice, and take r²SCAN's correction for the mesh. HSE06 did likewise at r²SCAN's lattice, for r²SCAN's lowest form and highest saddle alone, though a hybrid on so coarse a mesh is unreliable in a conductor.", "search": "The potential found 9 forms and tried 50 paths between them. r²SCAN then made 12 relaxations, screened the saddles that could matter by single points, and made 6 climbing-image elastic bands, from bent starts. No saddle's vibrations were calculated. The search lets the guest push out a host atom that stays near, but adds no other defect to the ideal crystal. This is diffusion through the perfect lattice, while in a real film grain boundaries are often much faster.", "definitions": "The migration barrier is the highest saddle of the lowest path found on which the guest can travel without end, over the defect's lowest form. The highest saddle over the guest's own element is the solution energy plus the barrier. The guest comes from body-centred cubic W. A relaxation volume is by how much the defect would swell a free crystal, and directions are on the conventional cell's three axes.", "known_errors": "Interstitials' barriers in compounds haven't been checked against measurements. In tests, a final mesh 1.6 times as dense moved 9 barriers by 0.01 eV on average (0.4% of their size, and 0.03 eV at most), and 21 vacancies' formation energies by 0.03 eV on average (1.4% of their size, and 0.13 eV at most). Cells of twice the size moved 14 barriers by 0.09 eV on average (3.0% of their size, and 0.39 eV at most), and 12 vacancies' formation energies by 0.07 eV on average (2.3% of their size, and 0.29 eV at most). VASP in our DFT code's place moved 7 barriers by 0.01 eV on average (0.3% of their size, and 0.02 eV at most), and 4 vacancies' formation energies by 0.01 eV on average (0.3% of their size, and 0.02 eV at most). The search can miss a lower path or form. Of 53 routes that a test searched again, twice as hard and with other potentials, 4 ended with a saddle or a resting form over 0.1 eV lower, and 2 with one that much higher, by up to 23% of the barrier. ", "host": {"name": "HfN", "structure": "rock salt", "space_group": "Fm-3m (225)", "r²SCAN lattice constants, Å": [4.526, 4.526, 4.526], "r²SCAN bulk modulus, GPa": 282, "supercell": "128 sites, at least 12.8 Å from their images", "formation energy, eV per atom": {"r²SCAN": -1.88, "PBEsol": -1.88, "RPBE": -1.46, "optB86b-vdW": -1.88}, "r²SCAN mean Bader charges, e": {"Hf": 2.02, "N": -2.02}, "r²SCAN chemical potentials, in eV from the pure elements'": {"Hf-rich (where N vacancies cost nothing)": {"Hf": -0.43, "N": -3.33}, "N-rich (where Hf vacancies cost nothing)": {"Hf": -1.31, "N": -2.44}}}, "values": {"migration barrier, eV": {"r²SCAN": 1.83, "PBEsol": 1.8, "RPBE": 1.66, "optB86b-vdW": 1.73, "HSE06": 1.96}, "solution energy, eV": {"r²SCAN": 11.55, "PBEsol": 11.69, "RPBE": 10.99, "optB86b-vdW": 11.42}, "highest saddle over the guest's own element, eV": {"r²SCAN": 13.38, "PBEsol": 13.49, "RPBE": 12.65, "optB86b-vdW": 13.15}, "directions": "That barrier is for travel in all three dimensions.", "agreement": "r²SCAN, PBEsol, RPBE and optB86b-vdW put the migration barrier from 1.66 to 1.83 eV, a spread of 9% of r²SCAN's value."}, "rates": {"about": "Each is log₁₀ of a rate in s⁻¹, as ν exp(−E/kT) with that functional's energy. ν is 5.1 THz, the frequency in a sine-shaped well of the limiting hop's r²SCAN height, length and mass. That leaves out the entropy and the number of equivalent hops, which can add two or more decades, and an error of 0.1 eV is 0.75 decades at 400 °C.", "one interstitial's passages over the highest saddle": {"100 °C": {"r²SCAN": -12.0, "PBEsol": -11.6, "RPBE": -9.7, "optB86b-vdW": -10.7}, "400 °C": {"r²SCAN": -1.0, "PBEsol": -0.7, "RPBE": 0.3, "optB86b-vdW": -0.3}, "800 °C": {"r²SCAN": 4.1, "PBEsol": 4.3, "RPBE": 4.9, "optB86b-vdW": 4.6}}}, "the lowest form, in r²SCAN": {"form": "The guest lies off the sites, 1.15 Å from the nearest. Empty or shared site: Hf (1.1 Å from the guest). An atom of Hf (2.3 Å from the guest) lies off the sites, 2.06 Å from an atom of N.", "guest's nearest atoms' distances, Å": {"N": [2.03, 2.03, 2.04], "Hf": [2.28, 2.58, 2.58, 2.58]}, "guest's Bader charge, e": 0.26, "guest's Bader volume, Å³": 14.8, "guest's moment, μB": 0.0, "relaxation volume, Å³": 27.6, "atoms around the guest (x y z from it, Å)": "N 0.58 -1.86 0.58; N 0.58 0.58 -1.86; N -1.86 0.58 0.58; Hf 1.32 1.32 1.32; Hf -1.76 -1.76 0.69; Hf -1.76 0.69 -1.76; Hf 0.69 -1.76 -1.76; N -1.67 -1.67 -1.67; Hf 2.83 0.64 -1.52; Hf 0.64 2.83 -1.52; Hf 0.64 -1.52 2.83; Hf 2.83 -1.52 0.64; Hf -1.52 0.65 2.83; Hf -1.52 2.83 0.65; N 3.21 0.74 0.74; N 0.74 0.74 3.21; N 0.74 3.21 0.74"}, "the highest saddle, in r²SCAN": {"on a hop in which": "the guest moves 1.33 Å", "guest's nearest atoms' distances, Å": {"N": [2.07, 2.09, 2.51, 2.51], "Hf": [2.31, 2.31, 2.64, 2.66]}, "guest's Bader charge, e": 0.06, "guest's Bader volume, Å³": 14.6, "guest's moment, μB": 0.0, "relaxation volume, Å³": 29.4, "atoms around the guest (x y z from it, Å)": "N 1.45 1.45 -0.21; N -1.47 -1.47 -0.22; Hf -1.61 1.55 -0.58; Hf 1.55 -1.61 -0.59; N 1.12 -1.18 1.91; N -1.18 1.13 1.91; Hf 1.20 1.21 2.01; Hf -1.24 -1.24 1.99; Hf 1.05 1.05 -2.44; Hf -1.10 -1.10 -2.44; N -1.28 1.21 -2.72; N 1.21 -1.28 -2.72"}, "path": {"about": "Energies here are r²SCAN's with the quicker settings, over form A, which is the lowest with the final ones. These hops can be repeated without end, and each round advances the guest by 1.6 Å along [1 0 -1] on average.", "forms": {"A": {"energy, eV": 0.0, "form": "The guest lies off the sites, 1.15 Å from the nearest. Empty or shared site: Hf (1.1 Å from the guest). An atom of Hf (2.3 Å from the guest) lies off the sites, 2.06 Å from an atom of N."}}, "hops": [{"from": "A", "to": "A", "in which": "the guest moves 1.33 Å", "top, eV": 1.7}, {"from": "A", "to": "A", "in which": "the guest moves 1.32 Å and an atom of Hf moves 1.31 Å", "top, eV": 1.12}]}, "run_times": ["r²SCAN relaxation of the perfect supercell, in our DFT code (128 atoms): 129 s on 16 vCPUs (AMD EPYC).", "r²SCAN single points at the full cutoff, on the fine mesh with a search for lower electronic states, and on the coarse mesh, in our DFT code, 3 runs (128 to 129 atoms): 49 to 61 s each on one H100.", "single points in PBEsol, RPBE, optB86b-vdW, in our DFT code, 2 runs (128 to 129 atoms): 206 to 822 s each on 8 vCPUs (AMD EPYC).", "relaxations of a reference crystal or molecule in each functional, in our DFT code, 8 runs (1 to 2 atoms): 8 to 22 s each on 8 vCPUs (AMD EPYC).", "a search for forms and paths with the learned potential PET-OMat-S 1.0, which only proposes structures (129 atoms): 645 s on 8 vCPUs (Intel Xeon).", "a stretch of the search for the lowest path, which is many r²SCAN relaxations and elastic bands, in our DFT code, 3 runs (129 atoms): 1,591 to 4,519 s each on 16 vCPUs (AMD EPYC).", "single points in HSE06, in our DFT code (129 atoms): 89 s on one H200."]}